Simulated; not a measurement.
{"formula": "LaAgAl2", "space_group": "R-3m", "property": "plasma frequency and Fermi velocity", "method": {"name": "r²SCAN", "program": "The DFT code and BoltzTraP2 26.3.1", "known_error": "In our tests on 28 metals, its plasma frequencies missed the measured ones by 13% in the median and were mostly too high, most of all in the magnets Fe and FeSn, at 1.7 and 2.6 times the measured."}, "notes": ["BoltzTraP2 interpolated the bands from 663 irreducible k-points. The sums over the Fermi surface are at 300 K, without spin–orbit coupling. The plasma frequency is Drude's, unscreened. All electrons are taken to have one mean free path λ, which isn't calculated. Correlations that make electrons heavier are left out."], "values": {"plasma_frequency_eV": 3.55, "rms_fermi_velocity_1e5_m_per_s": 4.44, "resistivity_times_mean_free_path_1e-16_ohm_m2": 18.5, "lowest_plasma_frequency_eV": 3.02, "highest_plasma_frequency_eV": 3.79, "resistivity_times_mean_free_path_along_best_axis_1e-16_ohm_m2": 16.8, "resistivity_times_mean_free_path_along_worst_axis_1e-16_ohm_m2": 22.9}, "structure": {"cell": {"a": 5.7, "c": 27.177}, "sites": [["La", "3a", 0, 0, 0], ["La", "6c", 0, 0, 0.1426], ["Ag", "3b", 0, 0, 0.5], ["Ag", "6c", 0, 0, 0.3354], ["Al", "18h", 0.1642, 0.8358, 0.2521]], "relaxed_in": "r²SCAN", "starting_structure": "a guess, made by putting other elements into another crystal's structure, and relaxing or resizing it with learned potentials"}, "ground_state": {"method": "r²SCAN", "program": "dft", "energy_above_hull_meV_per_atom": 17, "magnetic_order": "none"}, "notes_on_the_results": {"notes": ["The plasma frequency is 3.79 eV in the ab plane and 3.02 along c, with a root mean square of 3.55. On their own k-mesh, these sums have 0.52 states per eV and atom at the Fermi level.", "The resistivity times λ is 16.8 × 10⁻¹⁶ Ω m² in the ab plane and 22.9 along c, with a harmonic mean of 18.5."]}, "run_times": {"this_property": ["r²SCAN single point with band energies (12 atoms, 196 k-points, bands at 40 k-points): 21 s on 4 vCPUs (AMD EPYC).", "r²SCAN single point with band energies, 6 runs (12 atoms, 196 k-points): from 14 s (bands at 264 k-points) to 39 s (bands at 98 k-points) on 16 vCPUs (AMD EPYC), summing to 2.7 min.", "BoltzTraP2, band interpolation and Boltzmann transport, 4 runs (12 atoms, 6 bands): from 3 s (40 irreducible k-points) to 5 s (663 irreducible k-points) on 4 vCPUs (Intel Xeon), summing to 15 s.", "Together these used 45 vCPU-minutes."]}}